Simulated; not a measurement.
{"subject": "Diffusion of O as an interstitial along the metastable form of the coincidence interface of Al3Sc(111) with N-terminated wurtzite AlN(000-1)", "series": ["Interstitials diffusing along the metastable form of the coincidence interface of Al3Sc(111) with N-terminated wurtzite AlN(000-1), in which the moving element changes", "Diffusion of O as an interstitial along interfaces of Al3Sc (L12), in which the liner or cap changes"], "method": "Plane-wave PAW r²SCAN, at a cutoff of 540 eV, with no spin–orbit coupling, zero-point energy, tunnelling or entropy. The periodic cell has 212 sites and one defect, 11.6 Å from its images. Its size is fixed, as are the atoms at its second interface, 16.5 Å away through the Al3Sc and 10.2 Å on the other side. The perfect crystal's cell has 108 sites, and meshes that are about as dense. A learned potential proposed the defect's forms and the hops between them, some of several atoms at once, from 4.5 Å into the Al3Sc, where heights are negative, to 1.0 Å beyond the interface. The guest wasn't tried on the sites of the AlN or inside that, where it may lie lower. An optimiser of ours then relaxed on r²SCAN's forces the forms that might be lowest, and the forms and saddles of the lowest routes, aiming at 0.03 eV/Å, on 4 k-points and with a Gaussian smearing of 0.25 eV. Those runs had no spin. For some lesser hop it found only a path that stays under the route's top, and no saddle. Hops in which atoms pass from site to site in a ring round the cell, or that take an antisite about half its width from the rest of the defect, were left out. Each relaxed hop was traced from end to end, in steps that move no atom by more than about 1 Å, so a short one may have no points but its ends and its top. No frequencies were calculated. Each energy is a single point on 20 k-points, with a search for lower electronic states, extrapolated from a smearing of 0.15 eV. There the program solves a few k-points and interpolates to the rest, and the search's trials take a coarser mesh. The other methods are such single points on r²SCAN's deciding structures, on 20 k-points, scaled to their own volume of Al3Sc: PBEsol (510 eV, lengths × 0.9961) and RPBE (510 eV, lengths × 1.0128). Lengths, charges and moments are r²SCAN's. A route is a chain of hops that carries O on without end, at least partly along the named direction, and its migration barrier is its highest point over that defect's lowest form. Each migration barrier counts from the lowest state in its own cell, so where the interface binds the mover it can have a higher one than the crystal and still carry more.", "known_errors": "In random cases without a gap, a second search, twice as hard and on another potential, changed the easiest direction's value by 0.03 eV on average (2% of the mean value), and by over 0.1 eV in 4 of 32, and the other direction's by 0.02 eV on average (1% of the mean value), and by over 0.1 eV in 3 of 32. In tests, mostly of metals' grain boundaries, a new search in a cell of about twice the area changed the easiest direction's value by 0.15 eV on average (8% of the mean value), and by over 0.1 eV in 7 of 12, and the other direction's by 0.13 eV on average (6% of the mean value), and by over 0.1 eV in 3 of 11. One ordered boundary or interface at 0 K isn't a real one, which is more disordered and has many routes.", "lab_check": "This sort missed its lab check, of activation energies along wires' interfaces. Differences between liners or caps were off by 0.39 eV, or 128% of their measured size. Real liners and caps are often amorphous, and ours are crystals.", "clean_interface": {"method": "r²SCAN", "surface_cells_of_wire_and_partner": [4, 13], "angle_between_their_shortest_lattice_vectors_deg": 13.9, "wire_strain_percent": 0, "partner_principal_strains_percent": [3.2, 3.2], "wire_thickness_A": 16.5, "partner_thickness_A": 10.2, "wire_atoms_in_a_full_layer": 16, "wire_atoms_added_at_the_interface": 12, "wires_outer_layers": [{"atoms": 13, "spacing_from_the_partners_first_layer_A": 1.98}], "pairs_across_the_interface": {"Al-Al": {"shortest_A": 2.92}, "Al-N": {"shortest_A": 1.94, "within_2.3_A": {"pairs_per_nm2": 7.8, "mean_A": 1.95}}, "Sc-Al": {"shortest_A": 3.03, "within_3.49_A": {"pairs_per_nm2": 10.4, "mean_A": 3.23}}, "Sc-N": {"shortest_A": 2.09, "within_2.89_A": {"pairs_per_nm2": 3.5, "mean_A": 2.12}}}, "work_of_parting_one_layer_within_the_wire_J_m2": 1.9, "found_by": "learned potentials' searches over translations and the number of the wire's formula units, with the lowest forms relaxed in r²SCAN. The orientation and termination were chosen, and the interface was kept sharp.", "antisites": "The clean interface already has Al on a site of the crystal's Sc (0.9 Å from the plane). Sites here are named by their atoms in the clean cell. So a guest or vacancy in such an atom's place is really on the other sublattice, and its binding includes that antisite's removal, while the other element in its place restores the crystal's order."}, "doubts": ["Some of these results are doubtful; see the notes after them."], "in_the_perfect_crystal": [{"defect": "O as an interstitial", "searched": {"PET-MAD": {"starts": 25, "forms": 2, "paths": 33}, "r²SCAN": {"forms": 2, "paths": 3, "further_tops_looked_at": 2}}, "forms": [{"form": "A", "O": {"neighbours_A": {"Al": [1.82, 1.82, 1.82], "Sc": [2.12]}, "next_atom_beyond_those_A": 3.19, "Voronoi_volume_A3": 10.5, "Bader_charge_e": -1.87}, "over_the_lowest_form_eV": {"r²SCAN": 0.0}}, {"form": "B", "O": {"neighbours_A": {"Al": [1.76, 1.76], "Sc": [2.21, 2.21]}, "next_atom_beyond_those_A": 2.9, "Voronoi_volume_A3": 10.5, "Bader_charge_e": -1.8}, "over_the_lowest_form_eV": {"r²SCAN": 0.34}}], "main_hops": [{"hop": 1, "between_forms": ["A", "B"], "atoms_that_move_A": [["O", 1.13]], "O_at_the_top": {"neighbours_A": {"Al": [1.76, 1.76]}, "next_atom_beyond_those_A": 2.16, "Voronoi_volume_A3": 10.7, "Bader_charge_e": -1.82}, "top_over_its_two_ends_eV": {"r²SCAN": [0.46, 0.12]}, "top_over_the_lowest_form_eV": {"r²SCAN": 0.46}}, {"hop": 2, "between_forms": ["A", "B"], "atoms_that_move_A": [["O", 2.09]], "O_at_the_top": {"neighbours_A": {"Al": [1.82, 2.06, 2.07], "Sc": [2.18, 2.18]}, "next_atom_beyond_those_A": 2.62, "Voronoi_volume_A3": 9.7, "Bader_charge_e": -1.87}, "top_over_its_two_ends_eV": {"r²SCAN": [0.59, 0.25]}, "top_over_the_lowest_form_eV": {"r²SCAN": 0.59}}], "lowest_route_in_any_direction": {"hops_in_a_repeat": 4, "repeat_A": 4.09, "highest_hop": 2, "migration_barrier_eV": {"r²SCAN": 0.59, "PBEsol": 0.43, "RPBE": 0.52}}}], "at_the_interface": [{"defect": "O as an interstitial", "searched": {"PET-MAD": {"starts": 224, "forms": 55, "paths": 259}, "r²SCAN": {"forms": 8, "paths": 7, "further_tops_looked_at": 10}}, "forms": [{"form": "A", "O": {"height_A": -1.68, "neighbours_A": {"Al": [1.95], "Sc": [2.04, 2.06, 2.13]}, "next_atom_beyond_those_A": 3.09, "Voronoi_volume_A3": 13.0}, "over_the_lowest_form_eV": {"r²SCAN": 0.0}}, {"form": "B", "O": {"height_A": -1.46, "neighbours_A": {"Al": [1.89, 2.1], "Sc": [2.02, 2.14]}, "next_atom_beyond_those_A": 2.9, "Voronoi_volume_A3": 12.3, "Bader_charge_e": -1.65}, "over_the_lowest_form_eV": {"r²SCAN": 0.26}}, {"form": "C", "O": {"height_A": -0.61, "neighbours_A": {"Al": [1.84, 1.99], "Sc": [1.98, 2.02]}, "next_atom_beyond_those_A": 2.54, "Voronoi_volume_A3": 11.4}, "over_the_lowest_form_eV": {"r²SCAN": 0.38}}, {"form": "D", "O": {"height_A": -1.19, "neighbours_A": {"Al": [1.86, 1.87], "Sc": [2.11, 2.16]}, "next_atom_beyond_those_A": 2.78, "Voronoi_volume_A3": 11.7}, "over_the_lowest_form_eV": {"r²SCAN": 0.4}}, {"form": "E", "O": {"height_A": -1.49, "neighbours_A": {"Al": [1.85, 1.89, 1.94], "Sc": [2.25]}, "next_atom_beyond_those_A": 2.88, "Voronoi_volume_A3": 11.8}, "over_the_lowest_form_eV": {"r²SCAN": 0.42}}, {"form": "F", "O": {"height_A": -1.09, "neighbours_A": {"Al": [1.87, 1.9, 1.91]}, "next_atom_beyond_those_A": 2.26, "Voronoi_volume_A3": 11.3}, "over_the_lowest_form_eV": {"r²SCAN": 0.64}}, {"form": "G", "O": {"height_A": -1.24, "neighbours_A": {"Al": [1.87, 1.87, 1.93, 2.02]}, "next_atom_beyond_those_A": 2.8, "Voronoi_volume_A3": 10.9, "Bader_charge_e": -1.92}, "over_the_lowest_form_eV": {"r²SCAN": 0.75}}, {"form": "H", "O": {"height_A": -0.7, "neighbours_A": {"Al": [1.82, 1.85, 1.88, 2.06]}, "next_atom_beyond_those_A": 2.57, "Voronoi_volume_A3": 10.6}, "over_the_lowest_form_eV": {"r²SCAN": 0.77}}], "main_hops": [{"hop": 1, "between_forms": ["E", "B"], "atoms_that_move_A": [["O", 2.11]], "O_at_the_top": {"height_A": -1.66, "neighbours_A": {"Al": [1.79, 1.89], "Sc": [2.05]}, "next_atom_beyond_those_A": 2.87, "Voronoi_volume_A3": 13.8}, "top_over_its_two_ends_eV": {"r²SCAN": [0.51, 0.67]}, "top_over_the_lowest_form_eV": {"r²SCAN": 0.93}}, {"hop": 2, "between_forms": ["D", "C"], "atoms_that_move_A": [["O", 2.15]], "O_at_the_top": {"height_A": -1.27, "neighbours_A": {"Al": [1.8], "Sc": [1.97, 2.22]}, "next_atom_beyond_those_A": 2.71, "Voronoi_volume_A3": 12.8, "Bader_charge_e": -1.57}, "top_over_its_two_ends_eV": {"r²SCAN": [0.84, 0.86]}, "top_over_the_lowest_form_eV": {"r²SCAN": 1.23}}, {"hop": 3, "between_forms": ["F", "G"], "atoms_that_move_A": [["O", 2.23]], "O_at_the_top": {"height_A": -1.43, "neighbours_A": {"Al": [1.78, 1.8]}, "next_atom_beyond_those_A": 2.21, "Voronoi_volume_A3": 12.5}, "top_over_its_two_ends_eV": {"r²SCAN": [0.66, 0.55]}, "top_over_the_lowest_form_eV": {"r²SCAN": 1.3}}, {"hop": 4, "between_forms": ["H", "G"], "atoms_that_move_A": [["O", 1.67]], "O_at_the_top": {"height_A": -1.29, "neighbours_A": {"Al": [1.81, 1.82, 2.05]}, "next_atom_beyond_those_A": 2.46, "Voronoi_volume_A3": 11.5}, "top_over_its_two_ends_eV": {"r²SCAN": [0.57, 0.59]}, "top_over_the_lowest_form_eV": {"r²SCAN": 1.34}}], "lowest_route_along_[10-1]": {"hops_in_a_repeat": 8, "repeat_A": {"[10-1]": 5.78, "[-12-1]": 10.01}, "highest_hop": 4, "migration_barrier_eV": {"r²SCAN": 1.34, "PBEsol": 1.27, "RPBE": 1.2}}, "lowest_route_along_[-12-1]": {"hops_in_a_repeat": 8, "repeat_A": {"[10-1]": 5.78, "[-12-1]": 10.01}, "highest_hop": 4, "migration_barrier_eV": {"r²SCAN": 1.34, "PBEsol": 1.27, "RPBE": 1.2}}}], "result": {"in the perfect crystal": {"migration_barrier_eV": {"r²SCAN": 0.59, "PBEsol": 0.43, "RPBE": 0.52}}, "along [10-1]": {"migration_barrier_eV": {"r²SCAN": 1.34, "PBEsol": 1.27, "RPBE": 1.2}}, "along [-12-1]": {"migration_barrier_eV": {"r²SCAN": 1.34, "PBEsol": 1.27, "RPBE": 1.2}}, "segregation_energy_eV_negative_if_bound": {"r²SCAN": -2.15, "PBEsol": -2.04, "RPBE": -1.91}, "easiest_top_over_the_lowest_state_in_the_perfect_crystal_eV": {"r²SCAN": -0.81, "PBEsol": -0.77, "RPBE": -0.71}, "easiest_direction_less_the_perfect_crystal_eV": {"r²SCAN": 0.75, "PBEsol": 0.84, "RPBE": 0.68}, "agreement": "The methods agree on the sign. In r²SCAN, PBEsol and RPBE the migration barrier is higher along the interface. They span 0.16 eV, or 19% of the largest.", "with_the_segregation_energy_counted": {"about": "That difference plus the segregation energy is the change in the activation energy of the flux that this defect carries, while it's dilute and in equilibrium with the perfect crystal. A strongly bound one soon fills its sites, and then gains less. Another defect may carry more.", "easiest_direction_less_the_perfect_crystal_eV": {"r²SCAN": -1.4, "PBEsol": -1.2, "RPBE": -1.23}, "agreement": "The methods agree on the sign. In r²SCAN, PBEsol and RPBE that flux has a lower activation energy along the interface. They span 0.20 eV, or 14% of the largest."}, "log10_rates": {"about": "The common logarithm of (kT/h) exp(−E/kT), per second, with that migration barrier as E. The prefactor is assumed, and entropies and correlation are left out, so it may be off by a few powers of ten. It's for a defect that is already there.", "at_100_C": {"easiest direction": {"r²SCAN": -5.2, "PBEsol": -4.3, "RPBE": -3.3, "spread": 1.9}, "perfect crystal": {"r²SCAN": 4.9, "PBEsol": 7.1, "RPBE": 5.9, "spread": 2.2}}, "at_400_C": {"easiest direction": {"r²SCAN": 3.1, "PBEsol": 3.6, "RPBE": 4.2, "spread": 1.1}, "perfect crystal": {"r²SCAN": 8.7, "PBEsol": 9.9, "RPBE": 9.3, "spread": 1.2}}}}, "structures": {"of": "O as an interstitial, at the interface, relaxed in r²SCAN", "cell_A": [[11.5584, 0.0, 0.0], [-5.7792, 10.0099, 0.0], [0.3894, -1.8111, 26.6901]], "interface_at_z_A": 13.35, "symbols": "Sc Al Al Al Sc Al Al Al Sc Al Al Al Sc Al Al Al N N N N N N N N N N N N N Al Al Al Al Al Al Al Al Al Al Al Al Al Sc Al Al Al Sc Al Al Al Sc Al Al Al Sc Al Al Al Sc Al Al Al Sc Al Al Al Sc Al Al Al Sc Al Al Al Sc Al Al Al Sc Al Al Al Sc Al Al Al Sc Al Al Al Sc Al Al Al Sc Al Al Al Sc Al Al Al Sc Al Al Al Al Al Al Al Al Al Al Al Al Al Al Al Sc Sc Sc Sc N N N N N N N N N N N N N Al Al Al Al Al Al Al Al Al Al Al Al Al N N N N N N N N N N N N N Al Al Al Al Al Al Al Al Al Al Al Al Al N N N N N N N N N N N N N Al Al Al Al Al Al Al Al Al Al Al Al Al Al Al Al Al Al Al Sc Sc Sc Al Al Al O", "lowest_form_A": [[6.54, 7.04, 24.88], [2.17, -0.41, 24.78], [-2.17, 7.08, 24.79], [10.89, -0.39, 24.86], [9.4, 2.08, 24.98], [-0.76, 4.61, 24.86], [0.69, 2.12, 24.89], [7.94, 4.54, 24.89], [0.75, 7.13, 24.89], [8.0, -0.41, 24.89], [3.67, 7.08, 24.82], [5.07, -0.42, 24.79], [3.56, 2.08, 24.88], [5.03, 4.55, 24.82], [6.5, 2.03, 24.86], [2.16, 4.64, 24.82], [-2.58, 3.93, 21.59], [6.72, 6.25, 21.71], [5.89, 3.17, 21.63], [4.48, 8.52, 21.64], [3.64, 5.43, 21.63], [2.8, 2.35, 21.71], [8.05, 0.81, 21.59], [1.39, 7.7, 21.7], [0.54, 4.62, 21.64], [-0.33, 1.56, 21.59], [4.98, 0.05, 21.65], [-1.69, 6.97, 21.65], [1.85, -0.72, 21.65], [9.42, 2.1, 21.53], [7.21, 4.43, 22.26], [6.3, 1.37, 22.24], [4.9, 6.74, 22.24], [4.13, 3.68, 22.25], [3.2, 0.53, 22.24], [8.5, -0.98, 22.26], [1.88, 5.88, 22.25], [0.99, 2.84, 22.27], [0.05, -0.24, 22.24], [-0.38, 8.27, 22.24], [-1.22, 5.16, 22.25], [-3.46, 7.5, 22.24], [-2.58, 7.25, 0.58], [-1.12, 9.74, 0.53], [0.33, 7.24, 0.52], [-3.99, 9.75, 0.53], [0.37, 2.26, 0.57], [1.77, 4.76, 0.54], [3.24, 2.23, 0.54], [-1.11, 4.76, 0.57], [3.23, 7.24, 0.57], [4.69, 9.75, 0.52], [6.11, 7.22, 0.54], [1.81, 9.74, 0.53], [6.13, 2.2, 0.57], [7.55, 4.72, 0.57], [9.03, 2.22, 0.57], [4.67, 4.72, 0.52], [0.34, 5.59, 2.92], [1.79, 8.08, 2.92], [3.23, 5.58, 2.93], [-1.11, 8.08, 2.92], [3.23, 0.57, 2.91], [4.67, 3.07, 2.92], [6.12, 0.57, 2.91], [1.79, 3.08, 2.92], [6.11, 5.57, 2.92], [-4.0, 8.08, 2.92], [-2.55, 5.58, 2.94], [4.68, 8.07, 2.91], [9.02, 0.56, 2.9], [-1.1, 3.08, 2.93], [0.35, 0.58, 2.92], [7.57, 3.07, 2.93], [3.23, 3.91, 5.29], [4.68, 6.41, 5.3], [6.12, 3.93, 5.29], [1.79, 6.42, 5.3], [0.34, 8.91, 5.26], [7.57, 1.41, 5.27], [3.24, 8.9, 5.27], [4.68, 1.41, 5.28], [9.01, 3.92, 5.32], [-1.1, 6.42, 5.3], [0.35, 3.93, 5.29], [7.55, 6.42, 5.3], [6.12, 8.91, 5.27], [1.78, 1.41, 5.28], [-2.55, 8.9, 5.27], [10.45, 1.41, 5.28], [6.16, 2.27, 7.6], [7.56, 4.78, 7.71], [9.02, 2.27, 7.67], [4.7, 4.77, 7.65], [3.25, 7.26, 7.69], [10.47, -0.23, 7.63], [6.14, 7.3, 7.69], [7.61, -0.25, 7.57], [0.33, 2.3, 7.62], [1.79, 4.77, 7.68], [3.24, 2.21, 7.71], [-1.1, 4.78, 7.7], [-2.57, 7.24, 7.68], [4.61, -0.24, 7.62], [0.33, 7.29, 7.68], [1.82, -0.21, 7.63], [-1.1, 3.12, 10.07], [0.46, 0.69, 9.88], [7.63, 3.1, 10.09], [-3.99, 8.38, 10.04], [-2.55, 5.61, 10.14], [4.67, 8.18, 10.04], [4.72, 2.95, 9.92], [6.13, 0.37, 9.68], [1.89, 3.11, 9.94], [1.72, 8.1, 10.09], [3.27, 5.56, 10.07], [-1.25, 8.2, 10.06], [8.98, 0.58, 10.02], [6.14, 5.68, 10.14], [3.21, 0.46, 11.97], [0.34, 5.6, 10.1], [9.41, 2.07, 14.38], [7.19, 4.4, 14.35], [6.32, 1.35, 14.36], [4.95, 6.7, 14.37], [4.04, 3.64, 14.35], [3.19, 0.53, 14.18], [8.52, -0.97, 14.42], [1.85, 5.95, 14.34], [0.95, 2.85, 14.28], [0.08, -0.24, 14.38], [-0.36, 8.22, 14.31], [-1.24, 5.15, 14.34], [-3.47, 7.43, 14.26], [-2.58, 3.87, 14.88], [6.73, 6.19, 14.85], [5.83, 3.14, 14.87], [4.51, 8.5, 14.9], [3.62, 5.44, 14.9], [2.73, 2.3, 14.82], [8.08, 0.82, 14.91], [1.41, 7.74, 14.89], [0.54, 4.65, 14.84], [-0.37, 1.55, 14.87], [4.96, 0.04, 14.78], [-1.69, 6.95, 14.83], [1.89, -0.75, 14.8], [-2.58, 3.88, 16.8], [6.74, 6.21, 16.75], [5.85, 3.14, 16.77], [4.52, 8.5, 16.8], [3.62, 5.43, 16.79], [2.74, 2.32, 16.73], [8.09, 0.82, 16.83], [1.4, 7.73, 16.78], [0.54, 4.65, 16.75], [-0.37, 1.58, 16.8], [4.96, 0.03, 16.72], [-1.7, 6.97, 16.74], [1.88, -0.75, 16.72], [9.42, 2.1, 17.35], [7.18, 4.42, 17.29], [6.27, 1.33, 17.27], [4.97, 6.71, 17.31], [4.07, 3.62, 17.29], [3.19, 0.54, 17.29], [8.52, -1.01, 17.3], [1.85, 5.94, 17.32], [0.99, 2.86, 17.29], [0.1, -0.24, 17.27], [-0.38, 8.26, 17.29], [-1.24, 5.18, 17.28], [-3.47, 7.47, 17.3], [9.42, 2.1, 19.34], [7.18, 4.44, 19.19], [6.27, 1.33, 19.18], [4.97, 6.71, 19.21], [4.08, 3.63, 19.2], [3.19, 0.55, 19.2], [8.5, -1.02, 19.2], [1.85, 5.94, 19.21], [1.01, 2.86, 19.19], [0.1, -0.25, 19.18], [-0.37, 8.26, 19.2], [-1.23, 5.2, 19.18], [-3.48, 7.48, 19.2], [-2.61, 4.0, 19.69], [6.73, 6.23, 19.78], [5.86, 3.14, 19.74], [4.51, 8.51, 19.74], [3.63, 5.43, 19.74], [2.78, 2.35, 19.78], [8.0, 0.74, 19.68], [1.39, 7.71, 19.77], [0.54, 4.64, 19.75], [-0.26, 1.54, 19.68], [4.96, 0.04, 19.75], [-1.69, 6.98, 19.75], [1.87, -0.74, 19.75], [2.84, 8.97, 12.46], [7.49, 4.45, 12.43], [4.68, 6.7, 12.43], [-1.29, 4.92, 12.42], [-3.53, 7.24, 12.34], [-0.07, 8.44, 12.4], [3.62, 3.81, 12.3], [6.37, 1.38, 12.26], [0.02, -0.52, 12.3], [0.72, 2.66, 12.32], [9.36, 2.22, 12.43], [1.86, 6.28, 12.42], [4.53, 2.1, 11.67]], "top_of_the_easiest_route_A": [[6.54, 7.04, 24.88], [2.17, -0.41, 24.78], [-2.17, 7.08, 24.79], [10.89, -0.39, 24.86], [9.4, 2.08, 24.98], [-0.76, 4.61, 24.86], [0.69, 2.12, 24.89], [7.94, 4.54, 24.89], [0.75, 7.13, 24.89], [8.0, -0.41, 24.89], [3.67, 7.08, 24.82], [5.07, -0.42, 24.79], [3.56, 2.08, 24.88], [5.03, 4.55, 24.82], [6.5, 2.03, 24.86], [2.16, 4.64, 24.82], [-2.58, 3.93, 21.59], [6.72, 6.25, 21.71], [5.89, 3.17, 21.63], [4.48, 8.52, 21.64], [3.64, 5.43, 21.63], [2.8, 2.35, 21.71], [8.05, 0.81, 21.59], [1.39, 7.7, 21.7], [0.54, 4.62, 21.64], [-0.33, 1.56, 21.59], [4.98, 0.05, 21.65], [-1.69, 6.97, 21.65], [1.85, -0.72, 21.65], [9.42, 2.1, 21.53], [7.21, 4.43, 22.26], [6.3, 1.37, 22.24], [4.9, 6.74, 22.24], [4.13, 3.68, 22.25], [3.2, 0.53, 22.24], [8.5, -0.98, 22.26], [1.88, 5.88, 22.25], [0.99, 2.84, 22.27], [0.05, -0.24, 22.24], [-0.38, 8.27, 22.24], [-1.22, 5.16, 22.25], [-3.46, 7.5, 22.24], [-2.57, 7.26, 0.57], [-1.1, 9.75, 0.53], [0.34, 7.26, 0.52], [-3.98, 9.76, 0.53], [0.38, 2.27, 0.58], [1.78, 4.77, 0.54], [3.25, 2.24, 0.54], [-1.1, 4.77, 0.57], [3.24, 7.25, 0.57], [4.7, 9.76, 0.52], [6.12, 7.23, 0.54], [1.82, 9.75, 0.53], [6.14, 2.21, 0.57], [7.56, 4.74, 0.57], [9.04, 2.24, 0.57], [4.68, 4.74, 0.52], [0.36, 5.61, 2.91], [1.81, 8.1, 2.91], [3.25, 5.6, 2.92], [-1.09, 8.1, 2.91], [3.25, 0.6, 2.91], [4.69, 3.1, 2.9], [6.15, 0.59, 2.9], [1.81, 3.11, 2.91], [6.13, 5.6, 2.91], [-3.98, 8.1, 2.92], [-2.53, 5.61, 2.94], [4.7, 8.1, 2.92], [9.04, 0.59, 2.9], [-1.08, 3.1, 2.94], [0.37, 0.6, 2.92], [7.59, 3.1, 2.92], [3.26, 3.95, 5.28], [4.71, 6.46, 5.31], [6.15, 3.98, 5.27], [1.82, 6.45, 5.3], [0.38, 8.95, 5.25], [7.61, 1.44, 5.25], [3.27, 8.94, 5.28], [4.71, 1.45, 5.25], [9.04, 3.96, 5.32], [-1.07, 6.46, 5.3], [0.38, 3.97, 5.3], [7.59, 6.46, 5.3], [6.15, 8.95, 5.27], [1.81, 1.45, 5.28], [-2.53, 8.94, 5.27], [10.49, 1.45, 5.29], [6.2, 2.33, 7.52], [7.6, 4.83, 7.72], [9.06, 2.31, 7.67], [4.73, 4.79, 7.67], [3.26, 7.31, 7.7], [10.51, -0.18, 7.64], [6.16, 7.34, 7.7], [7.62, -0.19, 7.58], [0.37, 2.35, 7.66], [1.86, 4.79, 7.68], [3.3, 2.26, 7.66], [-1.07, 4.82, 7.7], [-2.53, 7.29, 7.69], [4.67, -0.18, 7.59], [0.36, 7.32, 7.65], [1.85, -0.16, 7.65], [-1.07, 3.2, 10.16], [0.5, 0.74, 9.92], [7.67, 3.12, 10.05], [-3.96, 8.41, 10.07], [-2.51, 5.76, 10.22], [4.7, 8.22, 10.03], [4.76, 2.88, 9.94], [6.11, 0.55, 9.68], [2.04, 3.07, 10.01], [1.69, 8.2, 10.08], [3.32, 5.6, 10.07], [-1.14, 8.38, 9.94], [9.03, 0.64, 10.03], [6.18, 5.7, 10.16], [3.14, 0.58, 11.96], [0.45, 5.6, 10.05], [9.4, 2.06, 14.4], [7.18, 4.39, 14.4], [6.3, 1.31, 14.35], [4.93, 6.69, 14.38], [4.04, 3.62, 14.36], [3.17, 0.51, 14.16], [8.5, -0.99, 14.41], [1.84, 5.93, 14.37], [0.93, 2.83, 14.3], [0.06, -0.25, 14.39], [-0.39, 8.18, 14.26], [-1.24, 5.11, 14.39], [-3.52, 7.42, 14.29], [-2.6, 3.85, 14.9], [6.7, 6.18, 14.88], [5.82, 3.11, 14.86], [4.49, 8.48, 14.9], [3.6, 5.42, 14.91], [2.72, 2.29, 14.8], [8.07, 0.8, 14.91], [1.38, 7.72, 14.88], [0.53, 4.63, 14.87], [-0.39, 1.54, 14.88], [4.94, 0.0, 14.77], [-1.72, 6.92, 14.82], [1.87, -0.76, 14.81], [-2.6, 3.87, 16.82], [6.73, 6.2, 16.77], [5.84, 3.11, 16.77], [4.5, 8.49, 16.8], [3.62, 5.42, 16.8], [2.74, 2.31, 16.72], [8.07, 0.8, 16.83], [1.38, 7.72, 16.77], [0.53, 4.63, 16.77], [-0.38, 1.57, 16.81], [4.94, 0.01, 16.7], [-1.72, 6.95, 16.73], [1.87, -0.76, 16.73], [9.41, 2.08, 17.35], [7.16, 4.4, 17.3], [6.26, 1.31, 17.27], [4.96, 6.7, 17.32], [4.06, 3.61, 17.29], [3.18, 0.53, 17.28], [8.5, -1.02, 17.3], [1.84, 5.93, 17.31], [0.99, 2.84, 17.3], [0.08, -0.26, 17.27], [-0.39, 8.24, 17.29], [-1.25, 5.17, 17.28], [-3.48, 7.46, 17.3], [9.41, 2.09, 19.34], [7.17, 4.43, 19.2], [6.26, 1.32, 19.18], [4.96, 6.71, 19.22], [4.07, 3.62, 19.2], [3.18, 0.54, 19.2], [8.49, -1.03, 19.2], [1.84, 5.93, 19.21], [1.01, 2.85, 19.19], [0.09, -0.26, 19.18], [-0.38, 8.25, 19.2], [-1.23, 5.19, 19.18], [-3.48, 7.47, 19.2], [-2.62, 3.99, 19.68], [6.72, 6.22, 19.78], [5.85, 3.13, 19.74], [4.5, 8.5, 19.74], [3.63, 5.42, 19.74], [2.78, 2.34, 19.78], [7.99, 0.74, 19.68], [1.39, 7.71, 19.77], [0.53, 4.64, 19.75], [-0.26, 1.54, 19.68], [4.95, 0.04, 19.75], [-1.7, 6.97, 19.75], [1.86, -0.75, 19.75], [2.82, 8.97, 12.45], [7.28, 4.32, 12.46], [4.68, 6.69, 12.44], [-1.23, 4.91, 12.48], [-3.64, 7.19, 12.39], [-0.16, 8.12, 12.34], [3.77, 3.84, 12.3], [6.4, 1.4, 12.26], [0.04, -0.51, 12.31], [0.8, 2.64, 12.35], [9.29, 2.25, 12.45], [1.88, 6.2, 12.44], [-1.99, 6.5, 12.05]]}, "notes_on_the_results": {"doubts": ["The clean interface is only metastable. "]}, "run_times": ["search for forms and paths on the learned potential PET-MAD (213 atoms): 6,913 s on 16 vCPUs (AMD EPYC).", "r²SCAN relaxations of forms, paths and saddles in the DFT code, 27 runs (109 to 213 atoms): 162 to 5,892 s each on 8 vCPUs (AMD EPYC, AMD EPYC 9755, Intel Xeon).", "search for forms and paths on the learned potential PET-MAD, 10 runs (109 to 213 atoms): 3 to 643 s each on 8 vCPUs (AMD EPYC, Intel Xeon).", "r²SCAN single point, with a search for lower electronic states, in the DFT code, 12 runs (213 atoms): 673 to 1,311 s each on 16 vCPUs (AMD EPYC, Intel Xeon).", "PBEsol stresses of the perfect crystal, for its lattice, in the DFT code (4 atoms): 5 s on 16 vCPUs (AMD EPYC).", "PBEsol single point, with a search for lower electronic states, in the DFT code, 3 runs (213 atoms): 25 to 26 s each on one H100.", "RPBE stresses of the perfect crystal, for its lattice, in the DFT code (4 atoms): 5 s on 16 vCPUs (AMD EPYC).", "RPBE single point, with a search for lower electronic states, in the DFT code, 3 runs (213 atoms): 27 to 28 s each on one H100.", "r²SCAN single point, with a search for lower electronic states, in the DFT code (212 atoms): 46 s on one H100.", "PBEsol single point, with a search for lower electronic states, in the DFT code (212 atoms): 1,093 s on 16 vCPUs (Intel Xeon).", "RPBE single point, with a search for lower electronic states, in the DFT code (212 atoms): 611 s on 16 vCPUs (AMD EPYC 9755).", "r²SCAN single point, with a search for lower electronic states, in the DFT code, 5 runs (108 to 109 atoms): 304 to 815 s each on 8 vCPUs (AMD EPYC, Intel Xeon).", "PBEsol single point, with a search for lower electronic states, in the DFT code, 3 runs (108 to 109 atoms): 174 to 299 s each on 8 vCPUs (AMD EPYC, Intel Xeon).", "RPBE single point, with a search for lower electronic states, in the DFT code, 3 runs (108 to 109 atoms): 138 to 322 s each on 8 vCPUs (AMD EPYC, AMD EPYC 9755, Intel Xeon)."]}